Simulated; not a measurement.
{"material": "amorphous Si₆₅Y₂₁Ta₁₄ oxynitride with 11% N", "family": "silicate, aluminate and oxynitride glasses", "design": {"Al": 0, "Mg": 0, "Sr": 0, "La": 0, "Y": 21, "Sc": 0, "Ta": 14, "Ti": 0, "nitrogen": 11}, "nominal_atomic_percent": {"Si": 22.71, "Y": 7.34, "Ta": 4.89, "O": 57.91, "N": 7.16}, "method": "One small cell of this glass, which a learned potential quenched from the melt. r²SCAN in the DFT code relaxed the atoms without spin, in a cell whose volume the potential had set, and HSE06 was run on the result. A gap lies between a cell's highest filled and lowest empty levels at Γ, so tail and defect states count. The formation energy is from the elements' crystals and O₂ and N₂ molecules, with no correction. The quench is many orders of magnitude faster than any real melt's, and the glass has no hydrogen or pores, so a deposited film may be denser or lighter. This composition may crystallise, unmix or lose nitrogen when it is really melted.", "check_against_measurements": "None of these values has been checked against measurements.", "atoms_in_the_cell": {"N": 6, "O": 48, "Si": 19, "Ta": 4, "Y": 6}, "shows_crystalline_order": false, "formation_energy_ev_per_atom": -2.823, "r2scan_gap_ev": 2.91, "hse06_gap_ev": 3.848, "relaxation": {"converged": true, "steps": 16, "energy_change_ev": -0.332, "largest_force_left_ev_per_angstrom": 0.042}, "structure_from_the_learned_potential": {"cubic_cell_side_angstrom": 10.555, "positions_angstrom": {"N": [[4.319, 8.344, 10.534], [2.152, 9.974, 5.053], [10.077, 0.537, 4.944], [0.01, 9.398, 2.794], [4.377, 9.092, 7.523], [4.768, 6.387, 2.436]], "O": [[2.768, 7.225, 6.642], [9.531, 6.005, 1.517], [3.262, 4.825, 5.716], [9.104, 2.516, 6.337], [2.561, 6.812, 4.078], [10.34, 8.582, 0.265], [6.954, 7.868, 3.224], [0.916, 2.088, 0.305], [8.379, 8.45, 9.188], [7.989, 5.789, 9.933], [6.98, 7.689, 0.738], [4.758, 7.966, 4.685], [8.478, 3.616, 0.69], [1.083, 4.972, 0.36], [5.0, 1.134, 8.688], [3.349, 3.709, 0.884], [7.754, 2.986, 8.748], [0.592, 9.325, 7.111], [5.898, 10.178, 4.162], [3.099, 2.859, 8.776], [7.009, 5.361, 1.841], [6.649, 10.285, 10.005], [5.458, 1.863, 2.999], [7.075, 8.433, 5.888], [9.346, 4.755, 7.468], [7.547, 1.666, 4.517], [3.734, 5.731, 9.266], [8.864, 1.282, 10.478], [2.032, 9.618, 0.887], [8.03, 0.329, 6.832], [1.646, 0.981, 3.105], [4.327, 0.366, 0.755], [1.578, 2.72, 5.812], [10.281, 2.497, 8.571], [4.086, 2.281, 6.328], [0.837, 4.758, 2.926], [6.109, 7.303, 8.718], [1.37, 7.18, 1.728], [7.533, 0.361, 2.193], [6.233, 2.215, 0.209], [3.757, 8.986, 2.608], [10.309, 6.94, 8.147], [3.366, 3.029, 3.813], [2.059, 8.289, 8.9], [0.076, 0.071, 9.154], [0.753, 5.808, 5.913], [1.308, 4.797, 8.297], [2.604, 0.539, 7.667]], "Si": [[9.028, 3.226, 7.762], [0.693, 10.416, 3.945], [6.691, 0.904, 3.404], [8.638, 1.101, 5.566], [10.415, 1.48, 9.876], [6.265, 8.577, 4.558], [6.322, 6.883, 2.071], [5.491, 0.803, 10.23], [8.33, 5.198, 0.852], [7.77, 2.508, 10.305], [0.195, 5.564, 7.432], [2.308, 6.135, 5.537], [3.726, 1.698, 7.846], [3.885, 7.468, 3.382], [3.623, 9.414, 0.982], [3.022, 3.244, 5.419], [0.592, 5.761, 1.715], [0.835, 8.722, 1.55], [7.371, 7.269, 9.704]], "Ta": [[4.079, 7.662, 8.882], [0.205, 8.616, 8.869], [2.576, 9.178, 6.754], [2.536, 4.397, 9.741]], "Y": [[1.593, 2.928, 2.169], [4.928, 3.927, 2.286], [8.383, 9.656, 0.816], [3.691, 0.547, 3.8], [0.613, 1.094, 6.805], [6.711, 9.49, 7.732]]}}, "structure_relaxed_by_dft": {"cubic_cell_side_angstrom": 10.555, "positions_angstrom": {"N": [[4.34, 8.348, 10.485], [2.22, 9.931, 4.901], [10.134, 0.514, 5.009], [10.529, 9.471, 2.722], [4.418, 9.045, 7.554], [4.724, 6.359, 2.44]], "O": [[2.687, 7.269, 6.623], [9.522, 5.981, 1.547], [3.247, 4.895, 5.68], [9.137, 2.482, 6.384], [2.509, 6.849, 4.049], [10.319, 8.621, 0.204], [6.896, 7.899, 3.189], [0.851, 2.061, 0.381], [8.283, 8.385, 9.211], [7.973, 5.721, 9.978], [6.919, 7.627, 0.727], [4.717, 7.966, 4.659], [8.459, 3.571, 0.778], [1.094, 4.938, 0.436], [4.962, 1.203, 8.74], [3.347, 3.668, 0.918], [7.785, 2.996, 8.786], [0.792, 9.348, 7.113], [5.849, 10.193, 4.14], [2.969, 2.84, 8.752], [6.996, 5.354, 1.902], [6.618, 10.266, 10.0], [5.518, 1.915, 3.02], [7.055, 8.437, 5.831], [9.353, 4.754, 7.484], [7.583, 1.595, 4.562], [3.719, 5.658, 9.35], [8.872, 1.234, 10.442], [2.029, 9.636, 0.818], [8.083, 0.269, 6.882], [1.613, 1.048, 3.114], [4.334, 0.366, 0.799], [1.645, 2.737, 5.836], [10.309, 2.521, 8.616], [4.177, 2.444, 6.382], [0.852, 4.834, 2.983], [6.077, 7.14, 8.701], [1.323, 7.23, 1.697], [7.521, 0.33, 2.211], [6.263, 2.187, 0.235], [3.741, 8.962, 2.544], [10.27, 7.027, 8.047], [3.389, 3.055, 3.836], [2.054, 8.057, 9.061], [0.204, 0.084, 9.108], [0.717, 5.792, 5.881], [1.299, 4.933, 8.326], [2.713, 0.562, 7.501]], "Si": [[9.054, 3.223, 7.797], [0.678, 10.439, 3.908], [6.704, 0.898, 3.424], [8.679, 1.054, 5.617], [10.434, 1.45, 9.882], [6.216, 8.592, 4.532], [6.281, 6.868, 2.084], [5.491, 0.806, 10.242], [8.31, 5.169, 0.911], [7.796, 2.48, 10.331], [0.168, 5.614, 7.404], [2.257, 6.174, 5.51], [3.74, 1.765, 7.83], [3.846, 7.469, 3.366], [3.614, 9.407, 0.929], [3.065, 3.301, 5.448], [0.59, 5.793, 1.746], [0.801, 8.773, 1.497], [7.326, 7.181, 9.706]], "Ta": [[4.122, 7.627, 8.843], [0.345, 8.597, 8.85], [2.668, 9.234, 6.602], [2.492, 4.392, 9.747]], "Y": [[1.546, 2.997, 2.183], [4.898, 3.962, 2.322], [8.33, 9.59, 0.835], [3.677, 0.616, 3.638], [0.652, 1.156, 6.858], [6.755, 9.399, 7.729]]}}, "run_times": ["a learned potential's quench at 7 K/ps in LAMMPS, 4 melts to a run, 4 runs (398 to 401 atoms): 3,518 to 3,963 s each on 4 vCPUs (AMD EPYC).", "a learned potential's quench of 6 small cells in LAMMPS (80 atoms): 219 s on 4 vCPUs (AMD EPYC).", "r²SCAN relaxation, 6 runs (80 to 83 atoms): 29 to 152 s each on 16 vCPUs (AMD EPYC, Intel Xeon).", "r²SCAN single point, 6 runs (80 to 83 atoms): 11 to 19 s each on 16 vCPUs (Intel Xeon).", "HSE06 single point, 6 runs (80 to 83 atoms): 19 to 42 s each on 16 vCPUs (Intel Xeon)."]}